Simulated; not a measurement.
{"film": "amorphous In–Zn oxide (In:Zn = 2:1)", "defect": "one F in place of an O", "series": "F atoms in place of O in amorphous In–Zn oxide (In:Zn = 2:1), from site to site", "method": "Plane-wave PAW DFT in our DFT code, at the one k-point (¼, ¼, ¼) and at the film's own fixed lattice. r²SCAN found the structures, with the middle of a smooth cutoff at 330 eV in the searches and then at 540 eV. HSE06, DD-PBE0 and HISS are single points at those structures, at 510 eV. DD-PBE0 has 1/ε∞ = 0.246 of exact exchange, by the film's calculated ε∞, and HISS is a double range-separated hybrid. An even number of electrons was relaxed without spin, and then tested for a lower magnetic state in r²SCAN, but not in the hybrids. \"HSE06, relaxed\" is no single point, but has each structure converged again in HSE06. At each charge DFT relaxed starting structures about the site. Where a first round of those gave a form of the wanted sort, with an even number of electrons, a learned potential proposed more. The lowest form of that sort was taken, which needn't be the lowest in the cell. Where hops were searched, it then settled, step by step, into any lower minimum that it reaches with its charge kept, either over less than 0.2 eV or, if that minimum is no hop away, by a way no higher than its lowest hop. The film wasn't annealed about it. At +1 it's the ion F⁻ at the chosen O's site, or within 2.5 Å of it. At −1, r²SCAN searched for a form that traps two further electrons on metals, of which one lies within 4.2 Å of that site or of the ion. Where there is none, or the level (+1/−1) lies over the conduction edge, it's a shallow donor as far as this search shows, and any such trap is at most metastable. Its starts had the ion at or beside its site, so that form and level are for an ion that has had no time to diffuse away. Parting into a neutral vacancy and a distant ion is often lower, and is estimated apart, where both were calculated. That adds the vacancy's formation energy to that of the added ion that is its cell's lowest in r²SCAN, with no interaction or barrier. Charge 0 wasn't searched, since all three traps of one electron that we tested gave it to the band in a larger cell. A hop moves the defect by over 1.5 Å, or changes which anions are bonded to each other. It keeps its charge all the way, and in r²SCAN has a barrier back of at least 0.15 eV. Ways on which the charge leaves for a band weren't aimed at, and don't count. A move of under 2.5 Å counts only if the ion both loses a metal and gains one. Changing places with an O was hardly searched. A hop may only cross the void that it's in, and leaving that can take several times as much, so the lowest doesn't show how mobile it is. Its hops were aimed at places between the film's atoms. Most leave its own site vacant, though an O may move in. Those by way of a second vacancy, which may be far lower, weren't searched. A hop's barrier is r²SCAN's highest saddle over the start, with no zero-point energy or correction for images. Where it has several, those within 0.1 eV of that one were tested too, and some lower ones, as where its prefactor is large. Its rate adds the waiting time over any of them that lengthens the wait by a quarter or more in some method. An untested one may still be the slowest. A rate is along that one way, and counts no time in any minimum but the start. A hop's end may fall further. A single hop may be undone, so these aren't the activation energies of diffusion. Climbing-image nudged elastic bands (NEBs) ran towards the likeliest neighbouring minima. A saddle was sought at each hump, and any that converged was relaxed down both sides, until saddles, or NEBs with no hump, joined the two ends, or a few rounds had run. The lowest hops found are given, with each sort of end in turn. Rates are from harmonic transition-state theory with quantum modes and no thermal expansion, times Skodje and Truhlar's tunnelling factor for a parabolic barrier. A prefactor is one saddle's rate divided by exp(−barrier/kT), so it includes the zero-point energy, which the barrier leaves out. Every method's rate has r²SCAN's prefactor, in which any other mode within 15 cm⁻¹ of zero counts as 15. The modes are the whole cell's, at the lower cutoff. Structures and charges are r²SCAN's. A way that was still unjoined after a few rounds of NEBs was dropped, unless those put it under every joined hop, in which case more were run. In, Ga and Zn count as bonded to O, F or N within 2.65, 2.35 and 2.5 Å, and to Cl within 0.35 more. Two anions are bonded within 2.1 Å, or 2.3 with Cl. A metal's count of O leaves out an added O₂. Its bond to O is broken or made if it passes that length by 0.15 Å on both sides.", "film's_making": "The film is modelled by 8 cubic, periodic and stoichiometric cells of 168 atoms, with no surface and no hydrogen of their own. A learned potential cooled each from a melt, at 30 K/ps from 1,900 to 700 K, at no pressure. Most compositions were cooled more slowly, but those like this one then tend to crystallise. r²SCAN relaxed the cells to zero pressure, though a cube keeps a shear stress of about 1 GPa, and aged them: it put a vacancy (neutral, and +2) or a proton at each O, or a hydride beside each metal atom, relaxed, undid that and relaxed again, and kept any form that was over 0.04 eV lower with no O–O or metal–metal bond. A wider search can still find lower ones. A sputtered or ALD film isn't made so, and its structure may differ.", "known_errors": "At 14 sites of seven such defects in two compositions, r²SCAN's search was repeated with about twice the starts and paths. Two, of F and Cl in an O's place, found lower starts and hadn't ended. Of the others' 14 lowest barriers, eight stayed within 0.05 eV, and six fell, by 3 to 23%, so a lower hop is often missed. Converged again in cells four times as large, in r²SCAN at the lower cutoff, 13 barriers moved by 0.06 eV (root mean square; 4% of their mean), and one of them by about 20%. Another, which moves 26 atoms, didn't converge there. At the same structures, 94 r²SCAN barriers, none of them O₂'s, differed in VASP by 0.05 eV (root mean square; 4% of their mean), and the oxide ion's by 9%. Against the RPA at the same structures, 131 barriers of F, Cl, N₂ and the oxide ion differed by 8% in r²SCAN, 4% in HSE06, 5% in DD-PBE0 and 14% in HISS (root mean squares, over their mean of 1.3 eV). These defects' prefactors weren't tested, and nor was the harmonic approximation.", "lab_check": "We know of no measured barrier or rate that is surely this defect's, so these values are unchecked.", "cell": {"atoms": "In48 Zn24 O96", "side_Å": 13.01, "film's_density_g/cm³": 6.48}, "site": "cell 7, site 147 (In3Zn), an O that was chosen at random, apart from its cell's others", "charges": [{"charge": "+1", "start": {"it_is": "a fluoride ion", "its_anions": [{"atom": "F", "its_metals_(and_how_many_O_each_has)": "In at 2.19 Å (5 O), In at 2.28 Å (5 O), In at 2.37 Å (4 O)", "Bader_charge_e": -0.81}]}, "search": "36 relaxations at neighbouring places, 24 NEBs and 32 saddles, some of which may be the same", "hops": [{"hop": "F moves to another place", "its_move_Å": 2.63, "its_metals": {"kept": "In", "lost": "In2", "gained": "In3"}, "from_its_site_at_the_start_and_the_end_Å": [0.2, 2.6], "an_O_ends_within_1_Å_of_where_it_was": false, "saddles_on_the_way": 1, "film's_change": {"furthest_move": "F by 2.63 Å", "move_over_0.5_Å": "1 F and 1 O", "bonds_broken": "1 In–O", "bonds_made": "1 Zn–O"}, "saddle": {"its_unstable_mode_moves_most": "F", "its_anions": [{"atom": "F", "its_metals_(and_how_many_O_each_has)": "In at 2.16 Å (5 O), In at 2.41 Å (5 O)", "Bader_charge_e": -0.83}], "atoms_within_3.5_Å_of_the_moving_F_xyz": "F 0.00 0.00 0.00; In 1.46 0.37 -1.55; In -1.71 -1.21 1.19; O -2.18 0.88 0.79; O 0.05 -0.45 2.47; O -0.26 1.56 -2.00; O 2.35 -1.02 -0.19; In -0.65 1.72 1.94; In -2.34 0.81 -1.30; In 2.00 -0.87 1.81; O -0.71 -2.76 0.36; O 0.87 -1.36 -2.66; In 0.75 -2.80 -1.13; O -0.36 3.31 0.61", "imaginary_wavenumber_cm⁻¹": 119}, "end": {"it_is": "a fluoride ion", "its_anions": [{"atom": "F", "its_metals_(and_how_many_O_each_has)": "In at 2.25 Å (5 O), In at 2.30 Å (5 O), In at 2.34 Å (5 O), In at 2.65 Å (6 O)", "Bader_charge_e": -0.82}]}, "end_over_the_start_eV": {"r²SCAN": 0.6, "HSE06": 0.59, "DD-PBE0": 0.59, "HISS": 0.62, "HSE06, relaxed": 0.58}, "barrier_eV": {"r²SCAN": 0.94, "HSE06": 0.97, "DD-PBE0": 0.97, "HISS": 1.05, "HSE06, relaxed": 0.97}, "barrier's_range_across_methods": {"eV": 0.11, "percent_of_their_mean": 11}, "zero-point_change_eV": -0.01, "rates": {"100 °C": {"prefactor_THz": 16.0, "log10_of_the_rate_per_second": {"r²SCAN": 0.5, "HSE06": 0.1, "DD-PBE0": 0.1, "HISS": -0.9, "HSE06, relaxed": 0.1}, "range_in_decades": 1.4}, "250 °C": {"prefactor_THz": 16.0, "log10_of_the_rate_per_second": {"r²SCAN": 4.1, "HSE06": 3.9, "DD-PBE0": 3.9, "HISS": 3.1, "HSE06, relaxed": 3.9}, "range_in_decades": 1.0}, "400 °C": {"prefactor_THz": 16.0, "log10_of_the_rate_per_second": {"r²SCAN": 6.2, "HSE06": 6.0, "DD-PBE0": 6.0, "HISS": 5.4, "HSE06, relaxed": 6.0}, "range_in_decades": 0.8}}}], "barriers_of_the_other_hops_that_were_found,_in_r²SCAN_at_the_lower_cutoff_eV": [1.3, 2.32], "notes": ["While its hops were searched, it settled 0.11 eV under the first search's lowest form, in r²SCAN, and they start from there."]}], "note_on_the_runs": "A run of rough relaxations has up to four, with the time of all and the steps of the longest.", "run_times": ["rough r²SCAN relaxations of a search, in our DFT code, 10 runs (168 atoms): 303 to 1,224 s each on 4 vCPUs (AMD EPYC, AMD EPYC 9755, Intel Xeon).", "rough r²SCAN bands, with their saddles and descents, in our DFT code, 24 runs (168 atoms): 232 to 3,201 s each on 4 vCPUs (AMD EPYC, AMD EPYC 9755, Intel Xeon).", "r²SCAN saddle search and single point, in our DFT code (168 atoms): 332 s on 8 vCPUs (AMD EPYC 9755).", "single points in HSE06, DD-PBE0, HISS, with the search for lower states, in our DFT code, 2 runs (168 atoms): 39 s each on one H100.", "HSE06 saddle search and single point, in our DFT code (168 atoms): 30 s on one H100.", "r²SCAN relaxation and single point, in our DFT code (168 atoms): 264 s on 8 vCPUs (AMD EPYC 9755).", "HSE06 relaxation and single point, in our DFT code (168 atoms): 21 s on one H100.", "the whole cell's rough r²SCAN force constants, by finite differences, in our DFT code, 2 runs (168 atoms): 186 s each on one H100."]}